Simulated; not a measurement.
{"formula": "RaTi(PO4)2", "space_group": "C2/m", "property": "band gap", "method": {"name": "HSE06, without phonons or spin–orbit coupling, but for the values that name the coupling", "program": "dft"}, "notes": ["The change that spin–orbit coupling makes to the gap is from HSE06 made self-consistent with it.", "Coordinates of k are in the reciprocal axes of the conventional cell.", "The remaining notes are on the crystal's structure and ground state.", "Nearly all the compounds of Ra from which the hull is built are copies of like elements' compounds, so a missing competing phase is likelier than usual."], "values": {"band_gap_eV": 4.44, "gap_type": "indirect", "valence_top_at": "zone-boundary point k = (0, 0, 0.5)", "conduction_bottom_at": "Γ", "least_direct_gap_eV": 4.49, "least_direct_gap_at": "zone-boundary point k = (0, 0, 0.5)", "band_gap_with_spin_orbit_eV": 4.44, "least_direct_gap_with_spin_orbit_eV": 4.48}, "structure": {"cell": {"a": 8.391, "b": 5.212, "c": 7.92, "beta": 94.28}, "sites": [["Ra", "2a", 0, 0, 0], ["Ti", "2c", 0, 0, 0.5], ["P", "4i", 0.364, 0, 0.7033], ["O", "4i", 0.2202, 0, 0.5722], ["O", "4i", 0.3186, 0, 0.885], ["O", "8j", 0.0333, 0.2596, 0.3263]], "relaxed_in": "r²SCAN", "starting_structure": "a guess, made by putting other elements into another crystal's structure, with its cell estimated from like compounds, by learned potentials and a fit to DFT's volumes"}, "ground_state": {"method": "r²SCAN", "program": "dft", "energy_above_hull_meV_per_atom": 0, "band_gap_eV": 3.14, "band_gap_with_spin_orbit_eV": 3.14, "magnetic_order": "none"}, "notes_on_the_results": {"on_the_method": {"known_error": "In our tests on 35 oxides of early transition metals to which it gave over 4 eV, HSE06's gap was always wider than the measured one, mostly an edge of absorption, by 1.0 eV on average."}}, "run_times": {"this_property": ["HSE06 single point with band energies (12 atoms, 30 k-points, bands at 4 k-points): 10 s on 16 vCPUs (Intel Xeon).", "HSE06 single point (12 atoms, 24 k-points): 9 s on 16 vCPUs (Intel Xeon).", "HSE06+SOC single point (12 atoms, 24 k-points): 3.0 min on 16 vCPUs (Intel Xeon).", "Together these used 53 vCPU-minutes."]}}